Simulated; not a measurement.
{"formula": "Li2La3CmSb2O12", "space_group": "P1", "property": "magnetic ground state among collinear orders", "method": {"name": "r²SCAN", "program": "dft", "known_error": "On compounds of Ce, Yb and the actinides in our tests, it told rightly whether a magnet has a net moment or is an antiferromagnet in 29 of 41, and gave moments to 30 of 43 that have no magnetic order."}, "notes": ["The moments are spins alone, and a site's is that within a sphere whose radius is about 0.4 of its atom's shortest bond.", "The values with spin–orbit coupling rest on a further run, with no atom moved and the spins started along c. All the others leave it out.", "Nearly all the compounds of Cm from which the hull is built are copies of like elements' compounds, so a missing competing phase is likelier than usual.", "The gap in r²SCAN is typically 20 to 30% too narrow, by our tests.", "With spin–orbit coupling a gap in r²SCAN is usually too narrow, so it needn't be nearer the real one than the gap without."], "caution": "Some of these results are doubtful; see the notes after them.", "values": {"magnetic_order": "ferromagnetic", "kind_of_order_is_decided_in_this_method": false, "net_moment_μB_per_formula_unit": 7.0, "magnetisation_T": 0.32, "site_moments_μB": {"Cm": 6.42}, "with_spin_orbit": {"sizes_of_spin_moments_μB": {"Cm": 6.24}, "net_spin_moment_μB_per_formula_unit": 6.84}, "without_it_on_the_same_k_points": {"sizes_of_spin_moments_μB": {"Cm": 6.42}, "net_spin_moment_μB_per_formula_unit": 7.0}}, "structure": {"cell": {"a": 5.59, "b": 5.75, "c": 7.955, "alpha": 90.01, "beta": 90.41, "gamma": 90.24}, "sites": [["Li", "1a", 0, 0, 0], ["Li", "1a", 0.49, 0.4997, 0.507], ["La", "1a", 0.0062, 0.5514, 0.2531], ["La", "1a", 0.4838, 0.0487, 0.2531], ["La", "1a", 0.9818, 0.4528, 0.7553], ["Cm", "1a", 0.5106, 0.9452, 0.7509], ["Sb", "1a", -0.0026, 0.003, 0.5063], ["Sb", "1a", 0.4915, 0.5014, 1.0015], ["O", "1a", 0.1009, 0.0306, 0.7447], ["O", "1a", 0.1855, 0.2881, 0.4541], ["O", "1a", 0.204, 0.31, 0.0474], ["O", "1a", 0.281, 0.8084, 0.4594], ["O", "1a", 0.3003, 0.7844, 0.0534], ["O", "1a", 0.4033, 0.5383, 0.7615], ["O", "1a", 0.584, 0.4728, 0.2423], ["O", "1a", 0.6777, 0.2156, 0.9486], ["O", "1a", 0.7103, 0.1932, 0.556], ["O", "1a", 0.7752, 0.7, 0.9568], ["O", "1a", 0.8006, 0.7226, 0.5573], ["O", "1a", 0.9054, 0.9761, 0.2652]], "relaxed_in": "r²SCAN", "starting_structure": "a guess, made by putting other elements into another crystal's structure, with its cell estimated from like compounds, by learned potentials and a fit to DFT's volumes"}, "ground_state": {"method": "r²SCAN", "program": "dft", "energy_above_hull_meV_per_atom": 3}, "notes_on_the_results": {"notes": ["The lowest orders that were compared lie within 1 meV per magnetic atom of each other, so in this method the crystal would order only below about 10 K, if at all, unless other pairs of spins couple more strongly.", "The magnetic order is undecided, since the lowest states are too close to rank with confidence. One of them has opposed spins and no net moment, and the values are for another.", "This is the lowest state found from eight collinear starts. With the full k-points, and relaxed only where that promised a gain, the best other state, in which the share of Cm–Cm pairs that are opposed is none at 5.59 Å, all at 5.75 Å and all at 7.96 Å, lies within 0.1 meV per Cm of it. The gap depends on the order: in r²SCAN and on the same k-points, another state, with opposed spins and no net moment, has a gap that is 0.07 eV wider."]}}